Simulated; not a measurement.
{"reaction": "Mo(cyclo[CH2CHCHCHCHCHCH])(CO)2 + Si(OH)(NH2)3 → MoH(cyclo[CH2CHCHCHCHCHCH])(OSi(NH2)3)(CO)2", "site": "Si(OH)(NH2)3 stands for a silanol on nitride. The surface is silicon nitride.", "fragment": "Mo(cyclo[CH2CHCHCHCHCHCH])(CO)2 is a fragment of the precursor Mo(cyclo[CH2CHCHCHCHCHCH])(CO)3, and the cost of making it is left out.", "what": "Oxidative addition. It breaks H–O, and makes Mo–H and Mo–O.", "about": "In area-selective deposition, unwanted growth often starts at a few sites or flaws of the surface that should stay bare. This is one first reaction at such a site, of a precursor, a fragment of one, an inhibitor, a co-reactant or a by-product. The second reactant is a small molecule that stands for one site of a surface, and its other groups only cap the bonds that would go on into the solid. It's free in the gas, so it lacks the solid's stiffness, crowding and neighbouring sites, and a cap that bends round and binds can set a value or a trend. Each molecule is taken as a monomer, though some dimerise, as many of Al's do. The entropies and rates are those of two free molecules, so they don't give a chance of sticking to a surface. The reaction was listed by rule, so the same pair may react faster in another way, and its molecules may never have been made. A complex may be held by a cap, and needn't be the lowest. Formulas show which atoms were joined at the start, and no multiple bonds.", "method": {"program": "PySCF 2.15.1, in Gaussian basis sets with density fitting. Elements beyond Kr have scalar-relativistic core potentials, and lighter ones no relativity.", "search": "The learned potential OrbMol-v2 searched each molecule's shapes, conformers and spins. It sought the path from random guesses with the bonds half made, and by drawing the free molecules together, and followed each saddle down on both sides. Isomers of one complex are taken to interconvert freely.", "structures": "The lowest few forms of each molecule and the lowest path's saddles were relaxed in ωB97X-D3(BJ), in def2-TZVP with def2-SVP on C and H. So were that path's intermediates, and the reactants' complex and the deepest one where the potential binds them by over 34 kJ/mol, in one whole spin. That functional also gave the harmonic vibrations (by finite differences), the dipoles, the Mayer bond orders and the Hirshfeld charges, whose free atoms are spherical, spin-restricted Hartree–Fock ones.", "energies": "Single points on those structures in def2-TZVPD, with no counterpoise correction. ωB97M-V is the main method, and each molecule has the spin that is lowest in it. Open shells are unrestricted, and so is a singlet saddle, pair's complex or molecule with a partly filled d shell, where ωB97X-D3(BJ) finds that lower. Those states were tested for stability only in that functional, from which the others start. The d⁰ molecules of Cr, Ru and Os were tested too, unless a doubt says otherwise, but are taken as open shells only where all four functionals prefer that by 8 kJ/mol or more, since exact exchange favours it. Other singlet molecules are restricted and untested. r²SCAN has no exact exchange, and usually puts barriers too low. Spin–orbit coupling is left out, but for the levels of free O, OH and halogen atoms, which are from separate first-order PBE0 runs in our DFT code.", "thermal_terms": "Ideal gases at 1 bar, of rigid rotors with unscaled harmonic vibrations, each in one conformer. The entropy of modes under about 100 cm⁻¹ is damped by Grimme's formula. All the methods share these terms.", "rates": "Transition-state theory from the free reactants over each saddle, with Eckart's tunnelling. That is in series with their meeting, as hard spheres 5 Å across, and with the products' parting, by detailed balance with such a meeting (or for a single product, with its falling apart at kT/h). They're forward rates, in the limit of high pressure, with any complex in a steady state. An error of 10 kJ/mol changes one eightfold at 300 °C. The shared entropies' error can be tenfold too, and isn't in the spread.", "starts": "The second search also started from saddles that further searches had found on the potential, mostly by starting from the same molecule's at other sites."}, "known_errors": ["Against measurements on small molecules, ωB97M-V missed three of our five marks. Its reaction enthalpies are off by 7 kJ/mol on average (8%) in 27 cases with no transition metal, which passed, and by 20 (24%) in 14 with one, which missed. Its 16 rates of abstraction are off threefold on average, which passed. Its 12 other rates are off twentyfold, and their changes between like cases by 106%, which missed. The worst are its only two of transition metals: Ti(NMe2)4 with NH3 is ten million times too slow, for no known reason, and Fe(CO)4 with H2, which changes spin, 20,000 times too fast. Its 20 activation energies are off by 7 kJ/mol (42%), which missed. In that order CCSD(T), which lacks that Ti case, is off by 6%, 16%, elevenfold, eightfold and 21%. Four more cases have no calculated rate. Nearly all the rates are of silanes and germanes, and none is of Mo, W, Ru, Rh or Ir, nor of an exchange between centres, a silylation, an addition to an oxo or a transfer of O.", "In 47 random cases with a rate, most of them small, a separate search from other random starts gave one over ten times higher in 1 (2%), by 300,000 times, and over ten times lower in 2.", "DFT refines only the potential's lowest saddle for a stage, unless that fails. ", "No site's model was checked against a measurement on a surface. So a small difference between two sites may be chance."], "molecules": {"Mo(cyclo[CH2CHCHCHCHCHCH])(CO)2": {"spin": "singlet", "charges_e": ["Mo +0.37"], "dipole_D": 3.88, "symmetry_number": 1}, "Si(OH)(NH2)3": {"spin": "singlet", "reacting_bonds": ["H–O 0.96 Å, order 0.94"], "dipole_D": 1.44, "symmetry_number": 1}, "MoH(cyclo[CH2CHCHCHCHCHCH])(OSi(NH2)3)(CO)2": {"spin": "singlet", "reacting_bonds": ["Mo–H 1.71 Å, order 0.79", "Mo–O 2.07 Å, order 0.65"], "charges_e": ["Mo +0.43"], "dipole_D": 2.85, "symmetry_number": 1}}, "the_parted_bond_in_the_product": "H–O 3.53 Å, order 0.00", "reaction_enthalpy_at_298_K_kJ_mol": {"ωB97M-V": -68.0, "PW6B95-D3(BJ)": -52.4, "PBE0-D3(BJ)": -46.5, "r²SCAN-D4": -58.2, "range": "21.5 kJ/mol, 38% of their mean size", "signs": "agree"}, "of_which_zero_point_kJ_mol": -2.8, "reaction_entropy_at_298_K_J_mol_K": -195.4, "ωB97M-V_reaction_free_energy_at_1_bar_kJ_mol": {"100 °C": 5.9, "200 °C": 26.9, "300 °C": 47.9, "400 °C": 68.9}, "paths": [{"whole_spin": "singlet", "tries": 250, "path": "The lowest that one search found. A lower one may exist.", "another_search": "Those tries were in two searches, and the other's path is 0.1 powers of ten slower at 300 °C in ωB97M-V.", "stages": [{"saddle_between": "the reactants' complex and the product, by descents on the potential, whose saddle is like this one", "imaginary_mode_cm-1": "1096i", "enthalpy_over_the_free_reactants_at_298_K_kJ_mol": {"ωB97M-V": 7.0, "PW6B95-D3(BJ)": 8.0, "PBE0-D3(BJ)": -0.7, "r²SCAN-D4": -17.4, "range": "25.4 kJ/mol, 307% of their mean size", "signs": "differ"}, "of_which_zero_point_kJ_mol": -7.7, "entropy_at_298_K_J_mol_K": -196.2, "parting": ["H–O 1.47 Å, order 0.20"], "forming": ["Mo–H 1.68 Å, order 0.55", "Mo–O 2.16 Å, order 0.44"], "other_bonds_between_the_two": ["C–H 1.76 Å, order 0.15"], "charge_on_the_first_reactants_atoms_e": 0.22, "structure_Å": "Mo 0.00 0.00 0.00; C 0.48 1.90 -1.26; H 0.59 1.97 -2.34; C -0.84 2.01 -0.76; H -1.61 2.15 -1.52; C -1.32 1.74 0.56; H -2.40 1.63 0.65; C -0.52 1.39 1.68; H -1.09 1.10 2.57; C 0.87 1.97 1.90; H 1.22 1.67 2.89; H 0.84 3.08 1.88; C 1.82 1.43 0.85; H 2.76 1.01 1.19; C 1.67 1.59 -0.51; H 2.50 1.24 -1.13; C 0.23 -1.15 1.61; O 0.35 -1.70 2.61; C -1.65 -0.93 -0.48; O -2.62 -1.48 -0.78; N 3.45 -1.86 0.54; H 3.14 -1.98 1.49; H 4.25 -1.26 0.46; Si 2.45 -2.21 -0.81; N 3.54 -2.23 -2.14; H 4.29 -2.89 -2.18; H 3.16 -2.05 -3.06; N 1.63 -3.64 -0.30; H 0.88 -4.02 -0.87; H 2.14 -4.38 0.15; O 1.29 -1.17 -1.27; H 0.00 -1.54 -0.68"}], "lowest_complexes_found": [{"what": "the reactants' complex", "enthalpy_over_the_free_reactants_at_298_K_kJ_mol": {"ωB97M-V": -130.0, "PW6B95-D3(BJ)": -130.2, "PBE0-D3(BJ)": -135.9, "r²SCAN-D4": -138.5, "range": "8.5 kJ/mol, 6% of their mean size", "signs": "agree"}, "entropy_at_298_K_J_mol_K": -201.5, "parting": ["H–O 0.97 Å, order 0.91"], "forming": ["Mo–H 3.66 Å, order 0.00", "Mo–O 3.91 Å, order 0.00"], "other_bonds_between_the_two": ["Mo–N 2.29 Å, order 0.40"], "charge_on_the_first_reactants_atoms_e": -0.14}]}], "rates": {"°C": [100, 200, 300, 400], "log10_rate_constant_cm3_per_molecule_and_s": {"ωB97M-V": [-17.5, -17.3, -17.2, -17.0], "PW6B95-D3(BJ)": [-17.7, -17.4, -17.2, -17.1], "PBE0-D3(BJ)": [-16.7, -16.6, -16.6, -16.5], "r²SCAN-D4": [-14.4, -14.8, -15.0, -15.2], "range": [3.3, 2.6, 2.2, 1.9]}, "ωB97M-V_log10_chance_per_collision": [-8.0, -7.8, -7.7, -7.6], "ωB97M-V_limited_at_300_°C_by": "a saddle", "ωB97M-V_tunnelling_factor_at_the_highest_saddle": [1.7, 1.4, 1.3, 1.2]}, "doubts": ["Some of these results are doubtful; see the notes after them."], "notes_on_the_results": {"doubts": ["The product's values are for its lowest isomer, whose new ligands are 139° apart. The path may end in a higher isomer that has them side by side, and no way between the two was sought."]}, "run_times": ["search over shapes, conformers and spins, with the learned potential OrbMol-v2, 2 runs (12 to 20 atoms): 25 to 135 s each on 4 vCPUs (Intel Xeon).", "ωB97X-D3(BJ) relaxations and vibrations, and single points in four functionals, in PySCF, 2 runs (12 to 20 atoms): 212 to 4,567 s each on 8 vCPUs (AMD EPYC).", "search over shapes, conformers and spins, with the learned potential OrbMol-v2 (32 atoms): 410 s on 16 vCPUs (AMD EPYC).", "ωB97X-D3(BJ) relaxations and vibrations, and single points in four functionals, in PySCF (32 atoms): 16,038 s on 32 vCPUs (AMD EPYC).", "search for a reaction's path, with the learned potential OrbMol-v2, 2 runs (32 atoms): 2,814 to 3,843 s each on 16 vCPUs (AMD EPYC).", "ωB97X-D3(BJ) saddle search and vibrations, and single points in four functionals, in PySCF, 2 runs (32 atoms): 4,768 to 8,629 s each on 32 vCPUs (AMD EPYC, Intel Xeon).", "ωB97X-D3(BJ) relaxation of a complex, its vibrations, and single points in four functionals, in PySCF, 2 runs (32 atoms): 5,872 to 6,520 s each on 32 vCPUs (AMD EPYC, Intel Xeon)."]}